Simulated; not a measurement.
{"formula": "Ba4GaIr2O10", "space_group": "Cmc2_1", "property": "orbital make-up of the electronic states", "method": {"name": "r²SCAN, with Löwdin's projections of the states", "program": "our DFT code", "known_error": "In our tests on 61 crystals, our DFT code and VASP agreed within 0.05 eV on a centre and 1 point on a share nine times in ten, but another choice of orbitals often changes a share by 10 to 60% of itself, and typically moves a centre by 0.1 eV, or by 0.3 for an early metal's d and 0.7 for a metal's p."}, "notes": ["Our DFT code projects the states on free atoms' orbitals, made orthogonal by Löwdin's method, and our own script averages over energy, so counts and shares are approximate.", "A shell's centre is the mean energy of the middle 80% of its filled states, over all its element's atoms, and its marks are the means around their 10% and 90% points. Its count includes its share of the bonds, so a formally empty shell has one too.", "What a shell has below the lowest energy that is counted, as in the 2s bands of N, O and F, is left out, so its count can be short.", "Energies are from the valence-band top, and states are counted down to −12 eV, or −17 for Ba 5p and Ga 4s. A shell may have gaps between its marks, so its centre is a mean and needn't be a level. Weight in a distant band can pull a mark far out, and the centre too.", "The shares of the highest filled and the lowest empty state are means over any states that are degenerate with them. Those within 0.3 eV can differ, since a flatter band nearby can outweigh that state.", "The rest of the states lies in shells that aren't named, such as most elements' outer s, or in no orbital, as between the atoms. Most metals' empty p shells aren't projected on, so their neighbours' counts and shares take in part of that weight.", "The empty d shell of Ba is projected on for the shares, and not for the counts.", "The d shell of Ba is wide enough to take in part of the neighbours' states, so its weight in the filled states can be too high.", "These states are calculated without spin–orbit coupling, which would split Ba 5p and Ir 5d, and could mix or swap the make-up of the band edges.", "The remaining notes are on the crystal's structure and ground state.", "The ground state's band edges weren't searched for again with spin–orbit coupling, so its gap with that may be too wide. The ground state's two gaps alone don't show whether spin–orbit coupling has inverted the bands.", "r²SCAN can choose the wrong magnetic order, or give one to a crystal that really has none."], "caution": "The crystal's structure or ground state is in some doubt; see the notes after the results.", "structure": {"cell": {"a": 5.746, "b": 13.438, "c": 13.054}, "sites": [["Ba", "4a", 0, 0.0061, 0], ["Ba", "4a", 0, 0.2126, 0.2379], ["Ba", "4a", 0, 0.2861, 0.521], ["Ba", "4a", 0, 0.4874, 0.7639], ["Ga", "4a", 0, 0.3904, 0.0348], ["Ir", "4a", 0, 0.1301, 0.7342], ["Ir", "4a", 0, 0.2447, 0.8844], ["O", "4a", 0, 0.0145, 0.2239], ["O", "4a", 0, 0.2064, 0.03], ["O", "4a", 0, 0.2863, 0.733], ["O", "4a", 0, 0.4739, 0.5468], ["O", "8b", 0.221, 0.354, 0.92], ["O", "8b", 0.2287, 0.1333, 0.8498], ["O", "8b", 0.2471, 0.1378, 0.6315]], "relaxed_in": "r²SCAN", "starting_structure": "a guess, made by putting other elements into another crystal's structure, and relaxing or resizing it with learned potentials"}, "values": {"filled_shells": {"Ba 5p": {"electrons_per_atom": 5.9, "centre_eV": -11.79, "lower_mark_eV": -12.2, "upper_mark_eV": -10.4}, "Ga 4s": {"electrons_per_atom": 0.5, "centre_eV": -6.61, "lower_mark_eV": -7.9, "upper_mark_eV": -3.3}, "Ga 4p": {"electrons_per_atom": 0.7, "centre_eV": -4.49, "lower_mark_eV": -8.0, "upper_mark_eV": -1.8}, "Ir 5d": {"electrons_per_atom": 6.6, "centre_eV": -4.22, "lower_mark_eV": -7.1, "upper_mark_eV": -0.3}, "O 2p": {"electrons_per_atom": 5.0, "centre_eV": -3.34, "lower_mark_eV": -6.4, "upper_mark_eV": -1.2}}, "shares_within_0.3_eV_of_the_valence_band_top_percent": {"O 2p": 48, "Ir 5d": 46, "Ba 5d": 4, "the rest": 2}, "shares_within_0.3_eV_of_the_conduction_band_bottom_percent": {"Ir 5d": 50, "O 2p": 44, "Ba 5d": 3, "the rest": 2}, "shares_of_the_highest_filled_state_percent": {"O 2p": 55, "Ir 5d": 42, "Ba 5d": 1, "the rest": 2}, "shares_of_the_lowest_empty_state_percent": {"Ir 5d": 49, "O 2p": 45, "Ba 5d": 3, "the rest": 2}}, "ground_state": {"method": "r²SCAN", "program": "our DFT code", "energy_above_hull_meV_per_atom": 13, "magnetic_order": "antiferromagnetic"}, "notes_on_the_results": {"notes": ["The highest energy at which Ba 5p holds most of the states is −11.11 eV, and the next band begins 3.10 eV above that.", "The remaining notes are on the crystal's structure and ground state.", "In r²SCAN, a gap as narrow as this crystal's is often half the real one, or less."]}, "run_times": {"this_property": ["Our DFT code, r²SCAN single point with density of states, 2 runs (68 atoms, 36 k-points, 240-point k-mesh for the density of states, spin-polarised): 23 to 27 min each on 16 vCPUs (AMD EPYC).", "Of these, the runs added for the analysis of the shells (methods run: r²SCAN) used 7.3 vCPU-hours.", "Of these, the runs added for the analysis of the band edges (methods run: r²SCAN) used 6.1 vCPU-hours.", "A calculation may also rest on runs that weren't added for it."]}}